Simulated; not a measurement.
{"reaction": "W((CH3)3CN)2(N(CH3)2)2 + HI → W((CH3)3CNH)((CH3)3CN)(N(CH3)2)2I", "what": "Addition in the gas: the H–I bond of HI adds across W=(CH3)3CN, with I going to W.", "abbreviations": {"(CH3)3CN": "tert-butylimido, bound by N"}, "about": "One reaction of two uncharged molecules in the gas. The first is a precursor for atomic layer or chemical vapour deposition, a fragment of one or the product of its earlier exchanges, and the other a co-reactant, etchant, by-product or radical that it may meet. Such reactions run where doses overlap, and are only analogues of those on a surface. The reaction was listed by rule, so the same pair may react faster in another way, and its molecules may never have been made. Each is taken as a monomer, though some, such as BH3 and many of Al's, dimerise. Formulas show which atoms are joined, and no multiple bonds.", "method": {"program": "PySCF 2.15.1, in Gaussian basis sets with density fitting. Elements beyond Kr have scalar-relativistic core potentials, and lighter ones no relativity.", "search": "The learned potential OrbMol-v2 searched each molecule's shapes, conformers and spins. It sought the path from random guesses with the bonds half made, and by drawing the free molecules together, and followed each saddle down on both sides. Isomers of one complex are taken to interconvert freely.", "structures": "The lowest few forms of each molecule and the lowest path's saddles were relaxed in ωB97X-D3(BJ), in def2-TZVP with def2-SVP on C and H. So were that path's intermediates, and the reactants' complex and the deepest one where the potential binds them by over 34 kJ/mol, in one whole spin. That functional also gave the harmonic vibrations (by finite differences), the dipoles, the Mayer bond orders and the Hirshfeld charges, whose free atoms are spherical, spin-restricted Hartree–Fock ones.", "energies": "Single points on those structures in def2-TZVPD, with no counterpoise correction. ωB97M-V is the main method, and each molecule has the spin that is lowest in it. Open shells are unrestricted, and so is a singlet saddle, pair's complex or molecule with a partly filled d shell, where ωB97X-D3(BJ) finds that lower. Those states were tested for stability only in that functional, from which the others start. The d⁰ molecules of Cr, Ru and Os were tested too, unless a doubt says otherwise, but are taken as open shells only where all four functionals prefer that by 8 kJ/mol or more, since exact exchange favours it. Other singlet molecules are restricted and untested. r²SCAN has no exact exchange, and usually puts barriers too low. Spin–orbit coupling is left out, but for the levels of free O, OH and halogen atoms, which are from separate first-order PBE0 runs in our DFT code.", "thermal_terms": "Ideal gases at 1 bar, of rigid rotors with unscaled harmonic vibrations, each in one conformer. The entropy of modes under about 100 cm⁻¹ is damped by Grimme's formula. All the methods share these terms.", "rates": "Transition-state theory from the free reactants over each saddle, with Eckart's tunnelling. That is in series with their meeting, as hard spheres 5 Å across, and with the products' parting, by detailed balance with such a meeting (or for a single product, with its falling apart at kT/h). They're forward rates, in the limit of high pressure, with any complex in a steady state. An error of 10 kJ/mol changes one eightfold at 300 °C. The shared entropies' error can be tenfold too, and isn't in the spread."}, "known_errors": ["Against measurements on small molecules, ωB97M-V missed three of our five marks. Its reaction enthalpies are off by 7 kJ/mol on average (8%) in 27 cases with no transition metal, which passed, and by 20 (24%) in 14 with one, which missed. Its 16 rates of abstraction are off threefold on average, which passed. Its 12 other rates are off twentyfold, and their changes between like cases by 106%, which missed. The worst are its only two of transition metals: Ti(NMe2)4 with NH3 is ten million times too slow, for no known reason, and Fe(CO)4 with H2, which changes spin, 20,000 times too fast. Its 20 activation energies are off by 7 kJ/mol (42%), which missed. In that order CCSD(T), which lacks that Ti case, is off by 6%, 16%, elevenfold, eightfold and 21%. Four more cases have no calculated rate. Nearly all the rates are of silanes and germanes, and none is of Mo, W, Ru, Rh or Ir, nor of an exchange between centres, a silylation, an addition to an oxo or a transfer of O.", "In 47 random cases with a rate, most of them small, a separate search from other random starts gave one over ten times higher in 1 (2%), by 300,000 times, and over ten times lower in 2.", "DFT refines only the potential's lowest saddle for a stage, unless that fails. "], "molecules": {"W((CH3)3CN)2(N(CH3)2)2": {"spin": "singlet", "charges_e": ["W +0.65"], "dipole_D": 0.29, "symmetry_number": 2}, "HI": {"spin": "singlet", "reacting_bonds": ["H–I 1.61 Å, order 0.99"], "dipole_D": 0.51, "symmetry_number": 1}, "W((CH3)3CNH)((CH3)3CN)(N(CH3)2)2I": {"spin": "singlet", "reacting_bonds": ["W–I 2.85 Å, order 0.77", "H–N 1.01 Å, order 0.93"], "charges_e": ["W +0.64"], "dipole_D": 5.24, "symmetry_number": 1}}, "the_parted_bond_in_the_product": "H–I 2.65 Å, order 0.00", "reaction_enthalpy_at_298_K_kJ_mol": {"ωB97M-V": -100.2, "PW6B95-D3(BJ)": -105.0, "PBE0-D3(BJ)": -106.1, "r²SCAN-D4": -100.8, "range": "5.9 kJ/mol, 6% of their mean size", "signs": "agree"}, "of_which_zero_point_kJ_mol": 23.9, "reaction_entropy_at_298_K_J_mol_K": -178.4, "ωB97M-V_reaction_free_energy_at_1_bar_kJ_mol": {"100 °C": -33.9, "200 °C": -16.5, "300 °C": 0.8, "400 °C": 17.9}, "paths": [{"whole_spin": "singlet", "tries": 200, "path": "The lowest that one search found. A lower one may exist.", "another_search": "Those tries were in two searches, of which the other gave a path that DFT didn't confirm whole.", "stages": [{"saddle_between": "the reactants' complex and the product, by descents on the potential, whose saddle is like this one", "imaginary_mode_cm-1": "110i", "enthalpy_over_the_free_reactants_at_298_K_kJ_mol": {"ωB97M-V": -12.4, "PW6B95-D3(BJ)": -19.8, "PBE0-D3(BJ)": -27.9, "r²SCAN-D4": -28.2, "range": "15.8 kJ/mol, 72% of their mean size", "signs": "agree"}, "of_which_zero_point_kJ_mol": 4.1, "entropy_at_298_K_J_mol_K": -166.9, "parting": ["H–I 1.72 Å, order 0.79"], "forming": ["W–I 4.12 Å, order 0.09", "H–N 1.64 Å, order 0.13"], "charge_on_the_first_reactants_atoms_e": 0.13, "structure_Å": "W 0.00 0.00 0.00; C 1.40 3.50 -1.27; H 1.40 4.55 -1.59; H 1.77 2.88 -2.10; H 2.11 3.40 -0.43; C -0.01 3.06 -0.85; C -0.49 3.89 0.35; H -1.49 3.56 0.66; H 0.19 3.75 1.21; H -0.53 4.96 0.10; C -0.98 3.23 -2.03; H -1.99 2.90 -1.74; H -1.04 4.28 -2.35; H -0.65 2.62 -2.88; N 0.02 1.68 -0.47; C 2.55 1.29 2.15; H 2.03 2.05 1.55; H 1.91 1.06 3.02; H 3.50 1.71 2.51; C 2.79 0.03 1.32; C 3.64 0.35 0.08; H 4.63 0.74 0.37; H 3.78 -0.55 -0.54; H 3.13 1.12 -0.53; C 3.49 -1.04 2.17; H 3.69 -1.95 1.59; H 4.45 -0.64 2.54; H 2.87 -1.32 3.03; N 1.49 -0.48 0.86; C -1.13 -0.66 -2.64; H -1.77 0.15 -2.27; H -0.62 -0.29 -3.55; H -1.78 -1.50 -2.93; N -0.17 -1.07 -1.63; C 0.68 -2.16 -2.07; H 0.09 -3.06 -2.30; H 1.24 -1.88 -2.99; H 1.41 -2.43 -1.30; C -1.55 -0.92 2.48; H -0.58 -1.39 2.68; H -1.77 -0.20 3.29; H -2.32 -1.71 2.50; N -1.54 -0.24 1.19; C -2.79 0.43 0.90; H -2.76 0.92 -0.09; H -3.02 1.20 1.65; H -3.63 -0.29 0.88; I 0.94 -3.74 1.45; H 1.23 -2.08 1.15"}]}], "rates": {"caution": "Some of these results are doubtful; see the notes after them.", "°C": [100, 200, 300, 400], "log10_rate_constant_cm3_per_molecule_and_s": {"ωB97M-V": [-13.4, -13.6, -13.8, -13.8], "PW6B95-D3(BJ)": [-12.4, -12.8, -13.1, -13.2], "PBE0-D3(BJ)": [-11.3, -11.9, -12.3, -12.6], "r²SCAN-D4": [-11.2, -11.9, -12.3, -12.6], "range": [2.2, 1.7, 1.5, 1.2]}, "ωB97M-V_log10_chance_per_collision": [-3.8, -4.0, -4.2, -4.3], "ωB97M-V_limited_at_300_°C_by": "a saddle", "ωB97M-V_tunnelling_factor_at_the_highest_saddle": [1.0, 1.0, 1.0, 1.0], "notes_on_the_results": {"caution": ["The other search's path has no rate, and may lie lower, so the real rate may be far higher than the one given."]}}, "doubts": ["A single product has to lose its energy in collisions, so at a reactor's low pressure the rate can be far lower, or the product may fall apart in another way.", "Some of these results are doubtful; see the notes after them."], "notes_on_the_results": {"doubts": ["DFT didn't confirm the potential's lowest saddle for a stage of the singlet path, so the one given is from its next, which was up to 39 kJ/mol higher.", "Its highest saddle lies below the free reactants in electronic energy, where transition-state theory overstates the rate. No barrier was sought on the way into the complex before it.", "The other search's path has no rate, and may lie lower, so the real rate may be far higher than the one given."]}, "run_times": ["search over shapes, conformers and spins, with the learned potential OrbMol-v2, 2 runs (47 to 49 atoms): 415 to 465 s each on 16 vCPUs (AMD EPYC).", "ωB97X-D3(BJ) relaxations and vibrations, and single points in four functionals, in PySCF, 2 runs (47 to 49 atoms): 10,201 to 14,760 s each on 32 vCPUs (AMD EPYC).", "search over shapes, conformers and spins, with the learned potential OrbMol-v2 (2 atoms): 7 s on 4 vCPUs (Intel Xeon).", "ωB97X-D3(BJ) relaxations and vibrations, and single points in four functionals, in PySCF (2 atoms): 11 s on 4 vCPUs (AMD EPYC).", "search for a reaction's path, with the learned potential OrbMol-v2 (49 atoms): 2,604 s on 16 vCPUs (Intel Xeon).", "a saddle search in PySCF, with no result as it passed its time limit: 60,004 s on 32 vCPUs (AMD EPYC).", "ωB97X-D3(BJ) saddle search and vibrations, and single points in four functionals, in PySCF (49 atoms): 37,028 s on 60 vCPUs (Intel Xeon).", "search for a reaction's path, with the learned potential OrbMol-v2 (49 atoms): 2,483 s on 32 vCPUs (AMD EPYC).", "ωB97X-D3(BJ) single points along a path, and a saddle search from its top, in PySCF (49 atoms): 50,359 s on 32 vCPUs (AMD EPYC)."]}